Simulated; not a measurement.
{"series": "Ordered monolayers: R = benzyl; R–SH → RS* + ½ H₂", "what_changes": "the face", "about": "These values are gathered from the members' own records, and the series may have further members that aren't given here. A pair of members is compared in the methods that have both. The methods disagree on it if two put it in opposite orders, each by more than any stated margin, and it's otherwise too close to tell if one is within that margin. Signs are counted likewise. A percentage is null where the mean size is within the margin. Agreement between methods doesn't show that they're right.", "quantities": [{"quantity": "the energy of the equation, per molecule, in eV", "methods_and_checks": ["Plane-wave PAW DFT in VASP 6.6.1, at 0 K with no vibrations. rev-vdW-DF2 relaxed the structures, and r²SCAN+rVV10, optB88-vdW and BEEF-vdW are single points on those. Each member's value is that of its density nearest to close packing, of up to three, leaving out any so crowded that a sparser layer is over 0.1 eV lower per molecule and lower even per area, and if possible any with an unbound molecule. Its note gives that density, which also moves its values. These calculations missed our marks against measured monolayers, as their changes of work function are off by 69 to 87%, mostly too negative, and their energies are unchecked. A second, harder search of 55 random layers found a packing over 0.1 eV lower for 3 of them, by up to 0.3 eV (16%). It moved their changes of work function, which depend strongly on the packing, by about 0.14 eV (12%) on average, and by up to 1.6 eV."], "members": [{"member": "bare Ag(111)", "note": "At 4.63 molecules per nm².", "rev-vdW-DF2": -1.15, "r²SCAN+rVV10": -1.33, "optB88-vdW": -1.33, "BEEF-vdW": -0.69}, {"member": "bare Al(111)", "note": "At 4.15 molecules per nm². This slab is thin: in single points with six more planes, three layers bound 0.05 to 0.14 eV (3 to 4%) more weakly, and their changes of work function were up to 0.1 eV (8%) more negative.", "rev-vdW-DF2": -1.56, "r²SCAN+rVV10": -1.53, "optB88-vdW": -1.74, "BEEF-vdW": -1.31}, {"member": "bare Au(111)", "note": "At 4.58 molecules per nm².", "rev-vdW-DF2": -1.01, "r²SCAN+rVV10": -1.1, "optB88-vdW": -1.13, "BEEF-vdW": -0.46}, {"member": "bare Cu(100)", "note": "At 4.51 molecules per nm².", "rev-vdW-DF2": -1.8, "r²SCAN+rVV10": -2.11, "optB88-vdW": -1.93, "BEEF-vdW": -1.23}, {"member": "bare Cu(111)", "note": "At 4.55 molecules per nm².", "rev-vdW-DF2": -1.56, "r²SCAN+rVV10": -1.8, "optB88-vdW": -1.71, "BEEF-vdW": -1.13}, {"member": "bare Ir(111)", "note": "At 4.49 molecules per nm². ", "rev-vdW-DF2": -2.02, "r²SCAN+rVV10": -2.2, "optB88-vdW": -2.09, "BEEF-vdW": -1.5}, {"member": "bare Mo(110)", "note": "At 4.77 molecules per nm².", "rev-vdW-DF2": -2.77, "r²SCAN+rVV10": -2.97, "optB88-vdW": -2.87, "BEEF-vdW": -2.2}, {"member": "bare NiAl(110)", "note": "At 4.33 molecules per nm².", "rev-vdW-DF2": -1.57, "r²SCAN+rVV10": -1.69, "optB88-vdW": -1.69, "BEEF-vdW": -1.18}, {"member": "bare Pt(111)", "note": "At 4.28 molecules per nm².", "rev-vdW-DF2": -1.9, "r²SCAN+rVV10": -2.1, "optB88-vdW": -1.96, "BEEF-vdW": -1.25}, {"member": "bare Rh(111)", "note": "At 4.60 molecules per nm².", "rev-vdW-DF2": -2.2, "r²SCAN+rVV10": -2.41, "optB88-vdW": -2.3, "BEEF-vdW": -1.63}, {"member": "bare Ru(0001)", "note": "At 4.54 molecules per nm².", "rev-vdW-DF2": -2.45, "r²SCAN+rVV10": -2.65, "optB88-vdW": -2.51, "BEEF-vdW": -1.82}, {"member": "bare RuAl(110)", "note": "At 3.99 molecules per nm².", "rev-vdW-DF2": -2.55, "r²SCAN+rVV10": -2.7, "optB88-vdW": -2.62, "BEEF-vdW": -2.08}, {"member": "bare Ta(110)", "note": "At 4.35 molecules per nm². Another packing fell 0.29 eV a molecule lower in rev-vdW-DF2, as its S–C bond parted, so this layer may not last.", "rev-vdW-DF2": -3.07, "r²SCAN+rVV10": -3.37, "optB88-vdW": -3.15, "BEEF-vdW": -2.58}, {"member": "bare TiN(100)", "note": "At 4.48 molecules per nm².", "rev-vdW-DF2": -1.49, "r²SCAN+rVV10": -1.67, "optB88-vdW": -1.74, "BEEF-vdW": -1.12}, {"member": "bare W(110)", "note": "At 4.72 molecules per nm².", "rev-vdW-DF2": -2.79, "r²SCAN+rVV10": -2.95, "optB88-vdW": -2.88, "BEEF-vdW": -2.3}], "agreement": {"margin": 0.1, "all methods": {"on_each_member's_sign": {"agree": 15, "disagree": 0}, "on_each_pair's_order": {"agree": 89, "disagree": 3, "too_close_to_tell": 13}}, "r²SCAN+rVV10 against rev-vdW-DF2": {"on_each_member's_sign": {"agree": 15, "disagree": 0}, "on_each_pair's_order": {"agree": 94, "disagree": 0, "too_close_to_tell": 11}, "mean_difference": -0.179, "mean_absolute_difference_as_percent_of_the_mean_size": 9.2, "mean_absolute_difference_in_changes_between_members_as_percent_of_their_mean_size": 12.0}, "optB88-vdW against rev-vdW-DF2": {"on_each_member's_sign": {"agree": 15, "disagree": 0}, "on_each_pair's_order": {"agree": 96, "disagree": 0, "too_close_to_tell": 9}, "mean_difference": -0.117, "mean_absolute_difference_as_percent_of_the_mean_size": 5.9, "mean_absolute_difference_in_changes_between_members_as_percent_of_their_mean_size": 8.1}, "BEEF-vdW against rev-vdW-DF2": {"on_each_member's_sign": {"agree": 15, "disagree": 0}, "on_each_pair's_order": {"agree": 91, "disagree": 0, "too_close_to_tell": 14}, "mean_difference": 0.494, "mean_absolute_difference_as_percent_of_the_mean_size": 24.8, "mean_absolute_difference_in_changes_between_members_as_percent_of_their_mean_size": 16.4}}}, {"quantity": "the change of work function, in eV", "methods_and_checks": ["Plane-wave PAW DFT in VASP 6.6.1, at 0 K with no vibrations. rev-vdW-DF2 relaxed the structures, and r²SCAN+rVV10, optB88-vdW and BEEF-vdW are single points on those. Each member's value is that of its density nearest to close packing, of up to three, leaving out any so crowded that a sparser layer is over 0.1 eV lower per molecule and lower even per area, and if possible any with an unbound molecule. Its note gives that density, which also moves its values. These calculations missed our marks against measured monolayers, as their changes of work function are off by 69 to 87%, mostly too negative, and their energies are unchecked. A second, harder search of 55 random layers found a packing over 0.1 eV lower for 3 of them, by up to 0.3 eV (16%). It moved their changes of work function, which depend strongly on the packing, by about 0.14 eV (12%) on average, and by up to 1.6 eV."], "members": [{"member": "bare Ag(111)", "note": "At 4.63 molecules per nm².", "rev-vdW-DF2": -0.7, "r²SCAN+rVV10": -0.58, "optB88-vdW": -0.65, "BEEF-vdW": -0.48}, {"member": "bare Al(111)", "note": "At 4.15 molecules per nm². This slab is thin: in single points with six more planes, three layers bound 0.05 to 0.14 eV (3 to 4%) more weakly, and their changes of work function were up to 0.1 eV (8%) more negative.", "rev-vdW-DF2": -0.75, "r²SCAN+rVV10": -0.83, "optB88-vdW": -0.7, "BEEF-vdW": -0.69}, {"member": "bare Au(111)", "note": "At 4.58 molecules per nm².", "rev-vdW-DF2": -1.46, "r²SCAN+rVV10": -1.35, "optB88-vdW": -1.43, "BEEF-vdW": -1.24}, {"member": "bare Cu(100)", "note": "At 4.51 molecules per nm².", "rev-vdW-DF2": -1.36, "r²SCAN+rVV10": -1.39, "optB88-vdW": -1.33, "BEEF-vdW": -1.19}, {"member": "bare Cu(111)", "note": "At 4.55 molecules per nm².", "rev-vdW-DF2": -1.16, "r²SCAN+rVV10": -1.19, "optB88-vdW": -1.1, "BEEF-vdW": -1.0}, {"member": "bare Ir(111)", "note": "At 4.49 molecules per nm². ", "rev-vdW-DF2": -2.03, "r²SCAN+rVV10": -1.99, "optB88-vdW": -1.97, "BEEF-vdW": -1.86}, {"member": "bare Mo(110)", "note": "At 4.77 molecules per nm².", "rev-vdW-DF2": -1.65, "r²SCAN+rVV10": -1.71, "optB88-vdW": -1.6, "BEEF-vdW": -1.49}, {"member": "bare NiAl(110)", "note": "At 4.33 molecules per nm².", "rev-vdW-DF2": -1.37, "r²SCAN+rVV10": -1.5, "optB88-vdW": -1.33, "BEEF-vdW": -1.28}, {"member": "bare Pt(111)", "note": "At 4.28 molecules per nm².", "rev-vdW-DF2": -2.21, "r²SCAN+rVV10": -2.19, "optB88-vdW": -2.16, "BEEF-vdW": -2.04}, {"member": "bare Rh(111)", "note": "At 4.60 molecules per nm².", "rev-vdW-DF2": -1.63, "r²SCAN+rVV10": -1.56, "optB88-vdW": -1.59, "BEEF-vdW": -1.44}, {"member": "bare Ru(0001)", "note": "At 4.54 molecules per nm².", "rev-vdW-DF2": -1.79, "r²SCAN+rVV10": -1.78, "optB88-vdW": -1.75, "BEEF-vdW": -1.61}, {"member": "bare RuAl(110)", "note": "At 3.99 molecules per nm².", "rev-vdW-DF2": -1.1, "r²SCAN+rVV10": -1.11, "optB88-vdW": -1.06, "BEEF-vdW": -0.99}, {"member": "bare Ta(110)", "note": "At 4.35 molecules per nm². Another packing fell 0.29 eV a molecule lower in rev-vdW-DF2, as its S–C bond parted, so this layer may not last.", "rev-vdW-DF2": -1.89, "r²SCAN+rVV10": -2.07, "optB88-vdW": -1.86, "BEEF-vdW": -1.81}, {"member": "bare TiN(100)", "note": "At 4.48 molecules per nm².", "rev-vdW-DF2": 1.17, "r²SCAN+rVV10": 1.4, "optB88-vdW": 1.21, "BEEF-vdW": 1.32}, {"member": "bare W(110)", "note": "At 4.72 molecules per nm².", "rev-vdW-DF2": -1.6, "r²SCAN+rVV10": -1.69, "optB88-vdW": -1.55, "BEEF-vdW": -1.49}], "agreement": {"margin": 0.3, "all methods": {"on_each_member's_sign": {"agree": 15, "disagree": 0}, "on_each_pair's_order": {"agree": 67, "disagree": 0, "too_close_to_tell": 38}}, "r²SCAN+rVV10 against rev-vdW-DF2": {"on_each_member's_sign": {"agree": 15, "disagree": 0}, "on_each_pair's_order": {"agree": 67, "disagree": 0, "too_close_to_tell": 38}, "mean_difference": -0.000667, "mean_absolute_difference_as_percent_of_the_mean_size": 5.5, "mean_absolute_difference_in_changes_between_members_as_percent_of_their_mean_size": 15.1}, "optB88-vdW against rev-vdW-DF2": {"on_each_member's_sign": {"agree": 15, "disagree": 0}, "on_each_pair's_order": {"agree": 72, "disagree": 0, "too_close_to_tell": 33}, "mean_difference": 0.044, "mean_absolute_difference_as_percent_of_the_mean_size": 3.0, "mean_absolute_difference_in_changes_between_members_as_percent_of_their_mean_size": 1.4}, "BEEF-vdW against rev-vdW-DF2": {"on_each_member's_sign": {"agree": 15, "disagree": 0}, "on_each_pair's_order": {"agree": 70, "disagree": 0, "too_close_to_tell": 35}, "mean_difference": 0.149, "mean_absolute_difference_as_percent_of_the_mean_size": 10.2, "mean_absolute_difference_in_changes_between_members_as_percent_of_their_mean_size": 7.0}}}]}